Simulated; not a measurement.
{"series": "Ordered monolayers: R = 12,12,12-trifluorododecyl; bare anatase TiO₂(101); 2.58 molecules per nm²", "what_changes": "the head", "about": "These values are gathered from the members' own records, and the series may have further members that aren't given here. A pair of members is compared in the methods that have both. The methods disagree on it if two put it in opposite orders, each by more than any stated margin, and it's otherwise too close to tell if one is within that margin. Signs are counted likewise. A percentage is null where the mean size is within the margin. Agreement between methods doesn't show that they're right.", "quantities": [{"quantity": "the energy of the equation, per molecule, in eV", "methods_and_checks": ["Plane-wave PAW DFT in VASP 6.6.1, at 0 K with no vibrations. rev-vdW-DF2 relaxed the structures, and r²SCAN+rVV10, optB88-vdW and BEEF-vdW are single points on those. These calculations missed our marks against measured monolayers, as their changes of work function are off by 69 to 87%, mostly too negative, and their energies are unchecked. A second, harder search of 55 random layers found a packing over 0.1 eV lower for 3 of them, by up to 0.3 eV (16%). It moved their changes of work function, which depend strongly on the packing, by about 0.14 eV (12%) on average, and by up to 1.6 eV."], "members": [{"member": "R–COOH → RCOO* + H*", "rev-vdW-DF2": -2.22, "r²SCAN+rVV10": -2.42, "optB88-vdW": -2.78, "BEEF-vdW": -1.82}, {"member": "R–PO(OH)₂ → RPO₃H* + H*", "rev-vdW-DF2": -3.18, "r²SCAN+rVV10": -3.48, "optB88-vdW": -3.77, "BEEF-vdW": -2.55}, {"member": "R–SH → RS* + H*", "note": "Protons moved as it relaxed. In each cell the molecules have given none to the face, where by the equation they give 1. The values are of the relaxed structure.", "rev-vdW-DF2": -1.82, "r²SCAN+rVV10": -1.93, "optB88-vdW": -2.33, "BEEF-vdW": -1.45}], "agreement": {"margin": 0.1, "all methods": {"on_each_member's_sign": {"agree": 3, "disagree": 0}, "on_each_pair's_order": {"agree": 3, "disagree": 0}}, "r²SCAN+rVV10 against rev-vdW-DF2": {"on_each_member's_sign": {"agree": 3, "disagree": 0}, "on_each_pair's_order": {"agree": 3, "disagree": 0}, "mean_difference": -0.203, "mean_absolute_difference_as_percent_of_the_mean_size": 8.4, "mean_absolute_difference_in_changes_between_members_as_percent_of_their_mean_size": 14.0}, "optB88-vdW against rev-vdW-DF2": {"on_each_member's_sign": {"agree": 3, "disagree": 0}, "on_each_pair's_order": {"agree": 3, "disagree": 0}, "mean_difference": -0.553, "mean_absolute_difference_as_percent_of_the_mean_size": 23.0, "mean_absolute_difference_in_changes_between_members_as_percent_of_their_mean_size": 5.9}, "BEEF-vdW against rev-vdW-DF2": {"on_each_member's_sign": {"agree": 3, "disagree": 0}, "on_each_pair's_order": {"agree": 3, "disagree": 0}, "mean_difference": 0.467, "mean_absolute_difference_as_percent_of_the_mean_size": 19.4, "mean_absolute_difference_in_changes_between_members_as_percent_of_their_mean_size": 19.1}}}, {"quantity": "the change of work function, in eV", "methods_and_checks": ["Plane-wave PAW DFT in VASP 6.6.1, at 0 K with no vibrations. rev-vdW-DF2 relaxed the structures, and r²SCAN+rVV10, optB88-vdW and BEEF-vdW are single points on those. These calculations missed our marks against measured monolayers, as their changes of work function are off by 69 to 87%, mostly too negative, and their energies are unchecked. A second, harder search of 55 random layers found a packing over 0.1 eV lower for 3 of them, by up to 0.3 eV (16%). It moved their changes of work function, which depend strongly on the packing, by about 0.14 eV (12%) on average, and by up to 1.6 eV."], "members": [{"member": "R–COOH → RCOO* + H*", "rev-vdW-DF2": -0.9, "r²SCAN+rVV10": -0.89, "optB88-vdW": -0.9, "BEEF-vdW": -0.83}, {"member": "R–PO(OH)₂ → RPO₃H* + H*", "rev-vdW-DF2": -1.13, "r²SCAN+rVV10": -1.11, "optB88-vdW": -1.13, "BEEF-vdW": -1.07}, {"member": "R–SH → RS* + H*", "note": "Protons moved as it relaxed. In each cell the molecules have given none to the face, where by the equation they give 1. The values are of the relaxed structure.", "rev-vdW-DF2": -0.65, "r²SCAN+rVV10": -0.66, "optB88-vdW": -0.65, "BEEF-vdW": -0.64}], "agreement": {"margin": 0.3, "all methods": {"on_each_member's_sign": {"agree": 3, "disagree": 0}, "on_each_pair's_order": {"agree": 1, "disagree": 0, "too_close_to_tell": 2}}, "r²SCAN+rVV10 against rev-vdW-DF2": {"on_each_member's_sign": {"agree": 3, "disagree": 0}, "on_each_pair's_order": {"agree": 1, "disagree": 0, "too_close_to_tell": 2}, "mean_difference": 0.00667, "mean_absolute_difference_as_percent_of_the_mean_size": 1.5, "mean_absolute_difference_in_changes_between_members_as_percent_of_their_mean_size": 6.2}, "optB88-vdW against rev-vdW-DF2": {"on_each_member's_sign": {"agree": 3, "disagree": 0}, "on_each_pair's_order": {"agree": 1, "disagree": 0, "too_close_to_tell": 2}, "mean_difference": 0.0, "mean_absolute_difference_as_percent_of_the_mean_size": 0.0, "mean_absolute_difference_in_changes_between_members_as_percent_of_their_mean_size": 0.0}, "BEEF-vdW against rev-vdW-DF2": {"on_each_member's_sign": {"agree": 3, "disagree": 0}, "on_each_pair's_order": {"agree": 1, "disagree": 0, "too_close_to_tell": 2}, "mean_difference": 0.0467, "mean_absolute_difference_as_percent_of_the_mean_size": 5.2, "mean_absolute_difference_in_changes_between_members_as_percent_of_their_mean_size": 12.5}}}]}